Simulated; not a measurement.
{"series": "Adsorption of TaCl5 on β-Ga₂O₃(010)", "what_changes": "how the surface is ended", "about": "These values are gathered from the members' own records, and the series may have further members that aren't given here. A pair of members is compared in the methods that have both. The methods disagree on it if two put it in opposite orders, each by more than any stated margin, and it's otherwise too close to tell if one is within that margin. Signs are counted likewise. A percentage is null where the mean size is within the margin. Agreement between methods doesn't show that they're right.", "quantities": [{"quantity": "adsorption energy, in eV", "methods_and_checks": ["Plane-wave PAW DFT, with one adsorbate in a periodic slab's cell. A learned potential proposed the poses, r²SCAN+rVV10 relaxed the best, and the other functionals took its lowest structure, which they relaxed again on metals and left as it was elsewhere, so another form may be lower in them. Each value is for the lowest structure found in which the adsorbate stays whole, counted from the clean slab and the free adsorbate, and is negative for binding. A member that reacted in every start, or in effect in its lowest structure, is missing. Reactions weren't searched for and no barrier was calculated, so a member with no remark on a lower product may be only metastable too. Members can also differ in their cell, as each one's coverage shows, and unlike surfaces in their slab's thickness and in how fully they're ended."], "members": [{"member": "bare β-Ga₂O₃(010)", "note": "0.7 per nm²; Ta bonded to the surface's O at 1.94 Å, with 1 Ta–Cl bond much stretched; counted from a metastable form of the clean slab; the search also met a lower product of a reaction, at -5.18 eV in r²SCAN+rVV10; its class is unchecked against measurements; its own record has a doubt", "r²SCAN+rVV10": -3.78, "rev-vdW-DF2": -3.2, "RPBE-D3": -2.82, "HSE06-D3": -3.93, "ωB97M-V": -3.91}, {"member": "fluorinated β-Ga₂O₃(010), with 2.9 terminal F and 8.7 bridging F per nm²", "note": "0.7 per nm²; Ta bonded to the surface's F at 2.01 Å; counted from a metastable form of the clean slab; its class is unchecked against measurements", "r²SCAN+rVV10": -2.09, "rev-vdW-DF2": -1.69, "RPBE-D3": -1.38, "HSE06-D3": -2.07, "ωB97M-V": -2.1}, {"member": "hydroxylated β-Ga₂O₃(010), with 5.8 terminal OH and 5.8 bridging OH per nm²", "note": "0.7 per nm²; Ta bonded to the surface's O at 1.87 Å, hydrogen-bonded, with 2 O–H bonds of the slab opened; counted from a metastable form of the clean slab; its class is unchecked against measurements", "r²SCAN+rVV10": -2.25, "rev-vdW-DF2": -1.81, "RPBE-D3": -1.75, "HSE06-D3": -2.36, "ωB97M-V": -2.33}], "agreement": {"margin": 0.05, "all methods": {"on_each_member's_sign": {"agree": 3, "disagree": 0}, "on_each_pair's_order": {"agree": 3, "disagree": 0}}, "rev-vdW-DF2 against r²SCAN+rVV10": {"on_each_member's_sign": {"agree": 3, "disagree": 0}, "on_each_pair's_order": {"agree": 3, "disagree": 0}, "mean_difference": 0.473, "mean_absolute_difference_as_percent_of_the_mean_size": 17.5, "mean_absolute_difference_in_changes_between_members_as_percent_of_their_mean_size": 10.7}, "RPBE-D3 against r²SCAN+rVV10": {"on_each_member's_sign": {"agree": 3, "disagree": 0}, "on_each_pair's_order": {"agree": 3, "disagree": 0}, "mean_difference": 0.723, "mean_absolute_difference_as_percent_of_the_mean_size": 26.7, "mean_absolute_difference_in_changes_between_members_as_percent_of_their_mean_size": 27.2}, "HSE06-D3 against r²SCAN+rVV10": {"on_each_member's_sign": {"agree": 3, "disagree": 0}, "on_each_pair's_order": {"agree": 3, "disagree": 0}, "mean_difference": -0.08, "mean_absolute_difference_as_percent_of_the_mean_size": 3.4, "mean_absolute_difference_in_changes_between_members_as_percent_of_their_mean_size": 10.1}, "ωB97M-V against r²SCAN+rVV10": {"on_each_member's_sign": {"agree": 3, "disagree": 0}, "on_each_pair's_order": {"agree": 3, "disagree": 0}, "mean_difference": -0.0733, "mean_absolute_difference_as_percent_of_the_mean_size": 2.7, "mean_absolute_difference_in_changes_between_members_as_percent_of_their_mean_size": 7.1}}}]}